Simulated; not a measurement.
{"reaction": "SiCl3(CH2CH2CH3) + Si(OH)(OSiH3)3 → SiCl2(OH)(CH2CH2CH3) + SiCl(OSiH3)3", "site": "Si(OH)(OSiH3)3 stands for a lone silanol. The surface is silica.", "what": "Exchange. It breaks Si–Cl and Si–O, and makes Si–O and Si–Cl.", "about": "In area-selective deposition, unwanted growth often starts at a few sites or flaws of the surface that should stay bare. This is one first reaction at such a site, of a precursor, a fragment of one, an inhibitor, a co-reactant or a by-product. The second reactant is a small molecule that stands for one site of a surface, and its other groups only cap the bonds that would go on into the solid. It's free in the gas, so it lacks the solid's stiffness, crowding and neighbouring sites, and a cap that bends round and binds can set a value or a trend. Each molecule is taken as a monomer, though some dimerise, as many of Al's do. The entropies and rates are those of two free molecules, so they don't give a chance of sticking to a surface. The reaction was listed by rule, so the same pair may react faster in another way, and its molecules may never have been made. A complex may be held by a cap, and needn't be the lowest. Formulas show which atoms were joined at the start, and no multiple bonds.", "method": {"program": "PySCF 2.15.1, in Gaussian basis sets with density fitting. Elements beyond Kr have scalar-relativistic core potentials, and lighter ones no relativity.", "search": "The learned potential OrbMol-v2 searched each molecule's shapes, conformers and spins. It sought the path from random guesses with the bonds half made, and by drawing the free molecules together, and followed each saddle down on both sides. Isomers of one complex are taken to interconvert freely.", "structures": "The lowest few forms of each molecule and the lowest path's saddles were relaxed in ωB97X-D3(BJ), in def2-TZVP with def2-SVP on C and H. So were that path's intermediates, and the reactants' complex and the deepest one where the potential binds them by over 34 kJ/mol, in one whole spin. That functional also gave the harmonic vibrations (by finite differences), the dipoles, the Mayer bond orders and the Hirshfeld charges, whose free atoms are spherical, spin-restricted Hartree–Fock ones.", "energies": "Single points on those structures in def2-TZVPD, with no counterpoise correction. ωB97M-V is the main method, and each molecule has the spin that is lowest in it. Open shells are unrestricted, and so is a singlet saddle, pair's complex or molecule with a partly filled d shell, where ωB97X-D3(BJ) finds that lower. Those states were tested for stability only in that functional, from which the others start. The d⁰ molecules of Cr, Ru and Os were tested too, unless a doubt says otherwise, but are taken as open shells only where all four functionals prefer that by 8 kJ/mol or more, since exact exchange favours it. Other singlet molecules are restricted and untested. r²SCAN has no exact exchange, and usually puts barriers too low. Spin–orbit coupling is left out, but for the levels of free O, OH and halogen atoms, which are from separate first-order PBE0 runs in our DFT code.", "CCSD(T)": "On restricted Hartree–Fock orbitals with a frozen core, in def2-TZVPP, plus MP2's change on going to def2-QZVPP. It isn't extrapolated to a complete basis. Transition metals' outer s and p shells, and the d shells of Ga to Br and In to I, are correlated in these valence bases with no counterpoise correction, which overbinds their saddles and complexes (by up to 26 kJ/mol, or 39%, in a few tests in MP2).", "thermal_terms": "Ideal gases at 1 bar, of rigid rotors with unscaled harmonic vibrations, each in one conformer. The entropy of modes under about 100 cm⁻¹ is damped by Grimme's formula. All the methods share these terms.", "rates": "Transition-state theory from the free reactants over each saddle, with Eckart's tunnelling. That is in series with their meeting, as hard spheres 5 Å across, and with the products' parting, by detailed balance with such a meeting (or for a single product, with its falling apart at kT/h). They're forward rates, in the limit of high pressure, with any complex in a steady state. An error of 10 kJ/mol changes one eightfold at 300 °C. The shared entropies' error can be tenfold too, and isn't in the spread.", "starts": "The second search also started from saddles that further searches had found on the potential, mostly by starting from the same molecule's at other sites."}, "known_errors": ["Against measurements on small molecules, ωB97M-V missed three of our five marks. Its reaction enthalpies are off by 7 kJ/mol on average (8%) in 27 cases with no transition metal, which passed, and by 20 (24%) in 14 with one, which missed. Its 16 rates of abstraction are off threefold on average, which passed. Its 12 other rates are off twentyfold, and their changes between like cases by 106%, which missed. The worst are its only two of transition metals: Ti(NMe2)4 with NH3 is ten million times too slow, for no known reason, and Fe(CO)4 with H2, which changes spin, 20,000 times too fast. Its 20 activation energies are off by 7 kJ/mol (42%), which missed. In that order CCSD(T), which lacks that Ti case, is off by 6%, 16%, elevenfold, eightfold and 21%. Four more cases have no calculated rate. Nearly all the rates are of silanes and germanes, and none is of Mo, W, Ru, Rh or Ir, nor of an exchange between centres, a silylation, an addition to an oxo or a transfer of O.", "In 47 random cases with a rate, most of them small, a separate search from other random starts gave one over ten times higher in 1 (2%), by 300,000 times, and over ten times lower in 2.", "DFT refines only the potential's lowest saddle for a stage, unless that fails. ", "No site's model was checked against a measurement on a surface. So a small difference between two sites may be chance."], "molecules": {"SiCl3(CH2CH2CH3)": {"spin": "singlet", "reacting_bonds": ["Si–Cl 2.04 Å, order 1.20"], "charges_e": ["Si +0.36"], "dipole_D": 2.25, "symmetry_number": 1}, "Si(OH)(OSiH3)3": {"spin": "singlet", "reacting_bonds": ["Si–O 1.63 Å, order 1.34"], "charges_e": ["Si +0.61"], "dipole_D": 0.85, "symmetry_number": 1}, "SiCl2(OH)(CH2CH2CH3)": {"spin": "singlet", "reacting_bonds": ["Si–O 1.63 Å, order 1.30"], "charges_e": ["Si +0.42"], "dipole_D": 1.0, "symmetry_number": 1}, "SiCl(OSiH3)3": {"spin": "singlet", "reacting_bonds": ["Si–Cl 2.06 Å, order 1.12"], "charges_e": ["Si +0.57"], "dipole_D": 0.12, "symmetry_number": 3}}, "reaction_enthalpy_at_298_K_kJ_mol": {"ωB97M-V": -3.6, "PW6B95-D3(BJ)": -3.0, "PBE0-D3(BJ)": -3.0, "r²SCAN-D4": -3.7, "CCSD(T)": -2.4, "range": "1.3 kJ/mol, of values near zero", "signs": "agree"}, "of_which_zero_point_kJ_mol": -0.4, "reaction_entropy_at_298_K_J_mol_K": -5.4, "ωB97M-V_reaction_free_energy_at_1_bar_kJ_mol": {"100 °C": -1.5, "200 °C": -0.7, "300 °C": 0.2, "400 °C": 1.0}, "paths": [{"whole_spin": "singlet", "tries": 226, "path": "The lowest that one search found. A lower one may exist.", "another_search": "Those tries were in two searches, and the other's path is 0.0 powers of ten slower at 300 °C in ωB97M-V.", "stages": [{"saddle_between": "the reactants' complex and the products' complex, by descents on the potential, whose saddle is like this one", "imaginary_mode_cm-1": "22i", "enthalpy_over_the_free_reactants_at_298_K_kJ_mol": {"ωB97M-V": 69.4, "PW6B95-D3(BJ)": 65.3, "PBE0-D3(BJ)": 72.4, "r²SCAN-D4": 77.3, "range": "12.0 kJ/mol, 17% of their mean size", "signs": "agree"}, "of_which_zero_point_kJ_mol": 9.7, "entropy_at_298_K_J_mol_K": -247.6, "parting": ["Si–Cl 2.81 Å, order 0.23", "Si–O 1.82 Å, order 0.69"], "forming": ["Si–O 1.73 Å, order 0.90", "Si–Cl 2.34 Å, order 0.67"], "charge_on_the_first_reactants_atoms_e": 0.06, "structure_Å": "C 0.00 0.00 0.00; H 0.33 0.90 -0.54; H 0.29 0.11 1.06; H 0.57 -0.85 -0.41; C -1.51 -0.21 -0.12; H -2.03 0.61 0.40; H -1.81 -1.13 0.39; C -2.03 -0.25 -1.57; H -1.77 0.68 -2.10; H -3.13 -0.35 -1.58; Si -1.35 -1.61 -2.62; Cl -3.12 -3.17 -1.10; Cl -2.46 -2.23 -4.19; Cl 0.39 -0.90 -3.49; O -0.58 -2.94 -1.83; H 0.37 -3.07 -2.02; Si -1.12 -4.34 -0.80; O 0.49 -4.80 -0.92; Si 1.13 -6.29 -0.67; H 1.06 -7.10 -1.91; H 2.56 -6.10 -0.29; H 0.41 -6.99 0.42; O -1.21 -4.10 0.80; Si -2.40 -3.97 1.93; H -3.55 -4.84 1.60; H -2.85 -2.56 2.06; H -1.81 -4.40 3.22; O -1.79 -5.66 -1.48; Si -3.25 -6.18 -2.04; H -3.65 -5.44 -3.26; H -4.30 -6.08 -1.00; H -3.05 -7.61 -2.38"}], "lowest_complexes_found": [{"what": "the products' complex", "enthalpy_over_the_free_reactants_at_298_K_kJ_mol": {"ωB97M-V": -34.4, "PW6B95-D3(BJ)": -37.4, "PBE0-D3(BJ)": -34.3, "r²SCAN-D4": -31.7, "range": "5.7 kJ/mol, 17% of their mean size", "signs": "agree"}, "entropy_at_298_K_J_mol_K": -205.2, "parting": ["Si–Cl 5.17 Å, order 0.00", "Si–O 3.73 Å, order 0.00"], "forming": ["Si–O 1.62 Å, order 1.32", "Si–Cl 2.04 Å, order 1.15"], "charge_on_the_first_reactants_atoms_e": 0.1}, {"what": "the reactants' complex", "enthalpy_over_the_free_reactants_at_298_K_kJ_mol": {"ωB97M-V": -25.3, "PW6B95-D3(BJ)": -30.0, "PBE0-D3(BJ)": -25.5, "r²SCAN-D4": -21.8, "range": "8.2 kJ/mol, 32% of their mean size", "signs": "agree"}, "entropy_at_298_K_J_mol_K": -193.0, "parting": ["Si–Cl 2.04 Å, order 1.15", "Si–O 1.64 Å, order 1.27"], "forming": ["Si–O 3.56 Å, order 0.03", "Si–Cl 3.77 Å, order 0.00"], "charge_on_the_first_reactants_atoms_e": 0.1}]}], "rates": {"°C": [100, 200, 300, 400], "log10_rate_constant_cm3_per_molecule_and_s": {"ωB97M-V": [-29.0, -26.7, -25.2, -24.0], "PW6B95-D3(BJ)": [-28.4, -26.2, -24.8, -23.7], "PBE0-D3(BJ)": [-29.4, -27.0, -25.4, -24.3], "r²SCAN-D4": [-30.1, -27.6, -25.9, -24.6], "range": [1.7, 1.4, 1.1, 0.9]}, "ωB97M-V_log10_chance_per_collision": [-19.4, -17.1, -15.6, -14.5], "ωB97M-V_limited_at_300_°C_by": "a saddle", "ωB97M-V_tunnelling_factor_at_the_highest_saddle": [1.0, 1.0, 1.0, 1.0]}, "doubts": ["Some of these results are doubtful; see the notes after them."], "notes_on_the_results": {"doubts": ["On the potential the singlet saddle's descent towards the reactants stops in a strained form, about 38 kJ/mol over them. The way between the two wasn't sought, so the barrier may be higher.", "DFT didn't confirm the potential's lowest saddle for a stage of the singlet path, so the one given is from its next, which was up to 39 kJ/mol higher."]}, "run_times": ["search over shapes, conformers and spins, with the learned potential OrbMol-v2, 4 runs (14 to 18 atoms): 45 to 70 s each on 4 vCPUs (AMD EPYC, Intel Xeon).", "ωB97X-D3(BJ) relaxations and vibrations, and single points in four functionals, in PySCF, 2 runs (14 to 15 atoms): 528 to 620 s each on 8 vCPUs (AMD EPYC).", "ωB97X-D3(BJ) relaxations and vibrations, and single points in four functionals, in PySCF, 2 runs (17 to 18 atoms): 841 to 846 s each on 16 vCPUs (AMD EPYC).", "search for a reaction's path, with the learned potential OrbMol-v2, 2 runs (32 atoms): 1,714 to 1,974 s each on 16 vCPUs (AMD EPYC).", "ωB97X-D3(BJ) saddle search and vibrations, and single points in four functionals, in PySCF, 2 runs (32 atoms): 13,057 to 18,578 s each on 32 vCPUs (AMD EPYC).", "ωB97X-D3(BJ) relaxation of a complex, its vibrations, and single points in four functionals, in PySCF, 4 runs (32 atoms): 6,426 to 11,757 s each on 32 vCPUs (AMD EPYC, Intel Xeon).", "CCSD(T) in a triple-zeta basis, and MP2 in that and a quadruple-zeta one, in PySCF, 2 runs (14 to 15 atoms): 1,141 to 1,480 s each on 16 vCPUs (AMD EPYC, Intel Xeon).", "CCSD(T) in a triple-zeta basis, and MP2 in that and a quadruple-zeta one, in PySCF, 2 runs (17 to 18 atoms): 2,468 to 2,773 s each on 32 vCPUs (AMD EPYC, Intel Xeon)."]}